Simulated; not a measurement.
{"material": "amorphous Si₄₄Al₃₄Mg₂₂ oxide", "family": "silicate, aluminate and oxynitride glasses", "design": {"Al": 34, "Mg": 22, "Sr": 0, "La": 0, "Y": 0, "Sc": 0, "Ta": 0, "Ti": 0, "nitrogen": 0}, "nominal_atomic_percent": {"Si": 16.86, "Al": 13.03, "Mg": 8.43, "O": 61.69}, "method": "One small cell of this glass, which a learned potential quenched from the melt. r²SCAN in the DFT code relaxed the atoms without spin, in a cell whose volume the potential had set, and HSE06 was run on the result. A gap lies between a cell's highest filled and lowest empty levels at Γ, so tail and defect states count. The formation energy is from the elements' crystals and O₂ and N₂ molecules, with no correction. The quench is many orders of magnitude faster than any real melt's, and the glass has no hydrogen or pores, so a deposited film may be denser or lighter. This composition may crystallise or unmix when it is really melted.", "check_against_measurements": "None of these values has been checked against measurements.", "atoms_in_the_cell": {"Al": 10, "Mg": 7, "O": 48, "Si": 13}, "shows_crystalline_order": false, "formation_energy_ev_per_atom": -2.988, "r2scan_gap_ev": 4.575, "hse06_gap_ev": 5.681, "relaxation": {"converged": true, "steps": 6, "energy_change_ev": -0.056, "largest_force_left_ev_per_angstrom": 0.017}, "structure_from_the_learned_potential": {"cubic_cell_side_angstrom": 10.033, "positions_angstrom": {"Al": [[6.505, 5.241, 9.406], [3.111, 2.87, 1.126], [4.176, 7.923, 3.72], [1.154, 5.238, 0.841], [2.34, 10.026, 2.24], [6.531, 2.379, 5.477], [4.521, 1.713, 3.319], [5.153, 9.705, 6.318], [0.141, 1.354, 1.854], [4.094, 0.203, 0.407]], "Mg": [[4.811, 8.063, 8.493], [4.302, 5.105, 2.282], [9.036, 7.074, 9.537], [4.3, 1.823, 7.898], [9.416, 0.789, 5.68], [1.876, 0.124, 7.346], [0.514, 7.667, 6.729]], "O": [[8.526, 2.504, 8.952], [1.866, 1.788, 1.856], [4.092, 0.392, 2.189], [4.663, 9.144, 4.791], [0.894, 6.951, 0.252], [8.246, 2.621, 5.669], [6.432, 6.869, 8.72], [2.527, 9.279, 0.563], [6.891, 5.977, 6.354], [5.496, 9.308, 9.993], [0.152, 5.283, 2.246], [3.836, 1.841, 9.843], [9.352, 4.934, 4.713], [2.675, 4.177, 5.318], [8.757, 1.96, 2.631], [8.281, 5.123, 9.352], [9.868, 0.681, 7.591], [5.655, 3.859, 5.498], [8.771, 7.456, 7.582], [2.582, 2.022, 6.968], [1.835, 6.646, 5.837], [3.755, 6.186, 4.009], [1.357, 8.5, 8.3], [4.393, 3.128, 2.327], [7.815, 6.248, 2.984], [5.423, 7.496, 2.535], [3.44, 7.154, 9.448], [8.175, 0.06, 4.395], [6.267, 1.734, 3.804], [10.0, 7.4, 3.851], [2.469, 8.52, 3.338], [9.662, 4.214, 7.218], [6.323, 8.567, 6.956], [2.748, 4.606, 1.118], [7.925, 9.908, 9.324], [7.048, 0.169, 1.86], [7.568, 7.821, 0.892], [0.035, 0.819, 0.236], [0.831, 9.308, 5.473], [5.729, 4.279, 8.153], [5.721, 1.324, 6.573], [0.599, 9.87, 2.823], [0.664, 2.59, 5.269], [0.575, 4.096, 9.687], [4.264, 5.85, 6.579], [3.165, 1.726, 4.44], [3.934, 9.741, 7.653], [6.073, 5.518, 1.078]], "Si": [[9.296, 3.938, 8.797], [2.339, 2.622, 5.49], [3.06, 5.74, 5.452], [9.139, 0.964, 8.987], [9.486, 3.673, 5.695], [0.927, 8.688, 3.967], [9.362, 5.942, 3.43], [7.624, 0.927, 3.19], [6.72, 6.782, 1.939], [7.193, 7.271, 7.299], [7.024, 9.364, 0.502], [2.081, 7.941, 9.625], [5.628, 4.961, 6.651]]}}, "structure_relaxed_by_dft": {"cubic_cell_side_angstrom": 10.033, "positions_angstrom": {"Al": [[6.501, 5.243, 9.414], [3.103, 2.874, 1.114], [4.183, 7.926, 3.751], [1.155, 5.228, 0.805], [2.338, 10.022, 2.222], [6.529, 2.382, 5.488], [4.519, 1.722, 3.296], [5.147, 9.714, 6.358], [0.137, 1.366, 1.87], [4.087, 0.208, 0.368]], "Mg": [[4.818, 8.05, 8.502], [4.283, 5.098, 2.302], [9.018, 7.072, 9.52], [4.315, 1.869, 7.899], [9.422, 0.78, 5.677], [1.901, 0.159, 7.381], [0.522, 7.693, 6.72]], "O": [[8.5, 2.501, 8.926], [1.863, 1.789, 1.856], [4.088, 0.398, 2.166], [4.639, 9.13, 4.846], [0.892, 6.935, 0.209], [8.248, 2.62, 5.664], [6.448, 6.87, 8.736], [2.525, 9.279, 0.54], [6.898, 5.954, 6.379], [5.502, 9.306, 10.01], [0.15, 5.262, 2.214], [3.824, 1.852, 9.831], [9.387, 4.923, 4.7], [2.652, 4.197, 5.325], [8.758, 1.966, 2.658], [8.278, 5.113, 9.334], [9.868, 0.682, 7.591], [5.623, 3.844, 5.53], [8.773, 7.455, 7.571], [2.595, 2.023, 6.96], [1.857, 6.696, 5.828], [3.755, 6.183, 4.007], [1.366, 8.522, 8.286], [4.402, 3.131, 2.299], [7.822, 6.222, 2.991], [5.444, 7.506, 2.567], [3.435, 7.138, 9.427], [8.157, 0.057, 4.42], [6.255, 1.723, 3.816], [10.016, 7.383, 3.811], [2.48, 8.524, 3.327], [9.668, 4.198, 7.211], [6.294, 8.537, 6.966], [2.749, 4.612, 1.102], [7.925, 9.894, 9.323], [7.075, 0.162, 1.88], [7.576, 7.815, 0.906], [0.014, 0.858, 0.24], [0.818, 9.308, 5.447], [5.702, 4.286, 8.171], [5.736, 1.322, 6.593], [0.602, 9.863, 2.805], [0.666, 2.564, 5.27], [0.564, 4.064, 9.676], [4.267, 5.871, 6.576], [3.181, 1.753, 4.43], [3.945, 9.762, 7.723], [6.073, 5.522, 1.089]], "Si": [[9.285, 3.924, 8.783], [2.34, 2.631, 5.49], [3.057, 5.758, 5.458], [9.123, 0.971, 8.983], [9.496, 3.657, 5.69], [0.927, 8.682, 3.95], [9.382, 5.92, 3.409], [7.632, 0.933, 3.214], [6.724, 6.778, 1.952], [7.194, 7.26, 7.303], [7.025, 9.362, 0.521], [2.082, 7.926, 9.598], [5.616, 4.965, 6.664]]}}, "run_times": ["a learned potential's quench at 7 K/ps in LAMMPS, 4 melts to a run, 4 runs (397 to 402 atoms): 4,664 to 4,735 s each on 4 vCPUs (AMD EPYC).", "a learned potential's quench of 6 small cells in LAMMPS (78 atoms): 247 s on 4 vCPUs (AMD EPYC).", "r²SCAN relaxation, 6 runs (76 to 81 atoms): 17 to 38 s each on 16 vCPUs (AMD EPYC).", "r²SCAN single point, 6 runs (76 to 81 atoms): 9 to 11 s each on 16 vCPUs (AMD EPYC).", "HSE06 single point, 6 runs (76 to 81 atoms): 19 to 29 s each on 16 vCPUs (AMD EPYC, Intel Xeon)."]}